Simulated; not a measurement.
{"formula": "Zr5Au3B", "space_group": "P6_3/mcm", "property": "orbital make-up of the electronic states", "method": {"name": "r²SCAN, with Löwdin's projections of the states", "program": "our DFT code", "known_error": "In our tests on 61 crystals, our DFT code and VASP agreed within 0.05 eV on a centre and 1 point on a share nine times in ten, but another choice of orbitals often changes a share by 10 to 60% of itself, and typically moves a centre by 0.1 eV, or by 0.3 for an early metal's d and 0.7 for a metal's p."}, "notes": ["Our DFT code projects the states on free atoms' orbitals, made orthogonal by Löwdin's method, and our own script averages over energy, so counts and shares are approximate.", "A shell's centre is the mean energy of the middle 80% of its filled states, over all its element's atoms, and its marks are the means around their 10% and 90% points. Its count includes its share of the bonds, so a formally empty shell has one too.", "Energies are from the Fermi level, and states are counted down to −12 eV, or −17 for Zr 4d and B 2p. A shell may have gaps between its marks, so its centre is a mean and needn't be a level. Weight in a distant band can pull a mark far out, and the centre too.", "Densities of states are of both spins, and are converged to about 5%, except beside narrow peaks and in dips. Those at the Fermi level are averaged over about 0.1 eV, so beside a steep edge they take in its tail.", "The rest of the states lies in shells that aren't named, such as most elements' outer s, or in no orbital, as between the atoms. Most metals' empty p shells aren't projected on, so their neighbours' counts and shares take in part of that weight.", "These states are calculated without spin–orbit coupling, which would split Au 5d."], "structure": {"cell": {"a": 8.481, "c": 5.447}, "sites": [["Zr", "4d", "1/3", "2/3", 0], ["Zr", "6g", 0.234, 0, 0.25], ["Au", "6g", 0.5944, 0, 0.25], ["B", "2b", 0, 0, 0]], "relaxed_in": "r²SCAN", "starting_structure": "a guess, made by putting other elements into another crystal's structure, and relaxing or resizing it with learned potentials"}, "values": {"filled_shells": {"Zr 4d": {"electrons_per_atom": 3.1, "centre_eV": -1.96, "lower_mark_eV": -5.7, "upper_mark_eV": -0.3}, "Au 5d": {"electrons_per_atom": 9.5, "centre_eV": -5.2, "lower_mark_eV": -5.8, "upper_mark_eV": -4.1}, "B 2p": {"electrons_per_atom": 2.5, "centre_eV": -2.07, "lower_mark_eV": -4.6, "upper_mark_eV": -0.8}}, "states_at_the_fermi_level_per_eV_per_atom": 0.81, "mean_states_per_eV_per_atom_in_ranges_from_the_fermi_level": {"−1.5 to 0 eV": 0.84, "−0.3 to 0 eV": 0.88, "0 to 0.3 eV": 0.8, "0 to 1.5 eV": 0.65}, "shares_at_the_fermi_level_percent": {"Zr 4d": 77, "Au 5d": 7, "B 2p": 2, "the rest": 14}, "states_at_the_fermi_level_per_eV_per_atom_of_its_element": {"Zr 4d": 1.13, "Au 5d": 0.17, "B 2p": 0.13}}, "ground_state": {"method": "r²SCAN", "program": "our DFT code", "energy_above_hull_meV_per_atom": 0, "magnetic_order": "none"}, "notes_on_the_results": {"notes": ["Within 1.5 eV of the Fermi level the density of states, per eV and atom and averaged over about 0.1 eV, is highest (1.03) at −0.85 eV. It stays above half of that from −1.88 to +0.58 eV, which reaches beyond those 1.5 eV. Within 1.5 eV of the Fermi level it is lowest (0.39) at +0.75 eV."]}, "run_times": {"this_property": ["Our DFT code, r²SCAN single point with density of states (18 atoms, 175 k-points, 972-point k-mesh for the density of states): 25 s on 16 vCPUs (AMD EPYC)."]}}